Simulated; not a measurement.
{"formula": "In6Te7", "space_group": "P2_1/m", "property": "Bader charges", "method": {"name": "r²SCAN+rVV10, with Bader's analysis of the density", "program": "our DFT code", "known_error": "In our tests on over 100 crystals, our DFT code's and VASP's mean charges of an element differed by 0.01 e in the median, and by about 0.3 e at most, in perchlorates, where our DFT code's match a calculation with all the electrons."}, "notes": ["Sites are numbered by element in the order of the structure's list, and are given only where an element's atoms differ by 0.05 e or more.", "A Bader charge is not an oxidation state: in a salt it's usually smaller, and in an alloy it also counts how the atoms share the space.", "Our own script averages the atoms' charges, and gives any maximum of the density on a bond between two like atoms of a non-metal or metalloid to those atoms.", "Electrons between the atoms, as in an electride, count as an atom's unless the density has a maximum there.", "The values leave out spin–orbit coupling."], "caution": "The crystal's structure or ground state is in some doubt; see the notes after the results.", "structure": {"cell": {"a": 10.009, "b": 4.381, "c": 18.749, "beta": 99.32}, "sites": [["In", "2e", 0.0327, 0.25, 0.2311], ["In", "2e", 0.1705, 0.25, 0.0354], ["In", "2e", 0.4356, 0.25, 0.3733], ["In", "2e", 0.487, 0.25, 0.8954], ["In", "2e", 0.6783, 0.25, 0.3152], ["In", "2e", 0.8498, 0.25, 0.5467], ["Te", "2e", 0.257, 0.25, 0.7729], ["Te", "2e", 0.3399, 0.25, 0.5088], ["Te", "2e", 0.3736, 0.25, 0.1637], ["Te", "2e", 0.6712, 0.25, 0.0333], ["Te", "2e", 0.7431, 0.25, 0.684], ["Te", "2e", 0.946, 0.25, 0.4045], ["Te", "2e", 0.9773, 0.25, 0.9032]], "relaxed_in": "r²SCAN+rVV10", "starting_structure": "a guess, made by putting other elements into another crystal's structure, and relaxing or resizing it with learned potentials"}, "values": {"mean_charges_e": {"In": 0.76, "Te": -0.65}, "charges_of_unlike_sites_e": {"In1": 0.58, "In2": 0.89, "In3": 0.65, "In4": 0.9, "In5": 0.62, "In6": 0.9, "Te1": -0.62, "Te2": -0.65, "Te3": -0.6, "Te4": -0.69, "Te5": -0.66, "Te6": -0.68, "Te7": -0.65}, "mean_basin_volumes_Å3": {"In": 22.8, "Te": 38.5}}, "ground_state": {"method": "r²SCAN+rVV10", "program": "our DFT code", "energy_above_hull_meV_per_atom": 55, "magnetic_order": "none"}, "notes_on_the_results": {"notes": ["The remaining notes are on the crystal's structure and ground state.", "The ground state's bands, in r²SCAN+rVV10, touch or overlap only slightly, and that functional can close a real gap."]}, "run_times": {"this_property": ["Our DFT code, r²SCAN+rVV10 single point with Bader charges (26 atoms, 56 k-points): 39 s on 16 vCPUs (AMD EPYC)."]}}